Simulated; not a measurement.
{"property": "binding of a point defect to a dislocation", "host": "Ir", "host_structure": "fcc", "dislocation": "1/2⟨110⟩ 60° dislocation", "burgers_vector": "1/2⟨110⟩, 2.71 Å long", "line": "⟨110⟩", "glide_plane": "{111}", "defect": "Sb in place of Ir", "series": ["Substitutes for Ir, and its vacancy, at the 1/2⟨110⟩ 60° dislocation in Ir, by defect", "Sb in place of Ir at the dislocations of Ir, by dislocation", "Substitutional Sb at the 1/2⟨110⟩ 60° dislocation in fcc elements, by host"], "definition": "The defect's energy in the perfect crystal less that at its best place found at the core, each over the same cell without it, so that a positive value means attraction. The defect is defined by the atoms added and removed, and may take any shape.", "cell": "A periodic cell of 630 atoms, 8.1 Å long along the line, has two straight dislocations of opposite sign. Each lies 24 Å from the nearest other, and the cell was strained to cancel its mean normal stresses across the line, which leaves shear stresses of up to 2.5 GPa. Like dislocations repeat every 41 Å on a glide plane, which makes a split or spread core narrower than a lone one. One dislocation takes the defect.", "method": "Plane-wave PAW DFT in our DFT code, at 0 K, with no vibrations or spin–orbit coupling. Every run has a cutoff of 330 eV (the middle of its fade, and below the program's default for many elements), with our DFT code's larger frozen core for Ir, and Gaussian smearing of 0.25 eV. PBEsol relaxed the structures, at its own lattice. The values in r²SCAN and RPBE are single points on those, scaled to each one's own volume. Each supercell's energy follows our DFT code's search for lower electronic states, magnetic ones included. The reference is a perfect supercell of 243 atoms with the same length along the line. Forces are under 0.02 eV/Å, with the atoms over 11 Å across the line from the defect held, on a 1×1×2 k-mesh that is shifted by a quarter step. Half-shifted meshes of 2×2×8 and 3×3×8 in the two cells, run from the same moments with no new search, change PBEsol's binding by +0.01 eV, which is added to each method's value. They also decide between places within 0.08 eV.", "search": "At the core the learned potential PET-MAD made 42 relaxations, from unlike sites and from random leaps. DFT relaxed 5 structures: the lowest of those and some sites picked for their strain or bonding. The perfect crystal was searched likewise, with 1 in DFT.", "known_errors": "This kind of calculation narrowly missed its check against measurements. r²SCAN gave 9 of 13 bindings within a factor of 1.5 (median error 18%), while H in Al, N in Fe, O in Ta and Ag in Al were 36 to 70% too weak. Differences between like cases had 13 of 16 signs right, but a median error of 53%, where 50% was allowed. That covers only the hosts Al, Fe, Ni, Cu, Ag, Ta and W. In a test with embedded-atom potentials, this cell bound a vacancy 15% more strongly in Al and 26% more strongly in Cu than a cell over twice as wide. In 5 DFT repeats, a line at least half as long again changed the binding by 0.015 eV (3%) on average. In 11 random cases, a search twice as wide and from another seed changed none by over 0.03 eV (3%). On nine bindings in Al, Cu, Mo and W, eight of them in smaller cells, r²SCAN in VASP differed by 0.012 eV (2%) on average, and by at most 0.035 eV (9%). On 27 in Al, Nb and Ta it differed by 0.029 eV (4%) on average, and most for Fe, whose moments differed too: by 0.12 eV (14%) in Ta, and by 0.23 eV in Nb, where our DFT code found no binding. In 58 tests of r²SCAN, PBEsol and RPBE on small cells, these settings gave forces within 0.5% of those at 600 eV with the default cores.", "binding_energy_eV": {"PBEsol": 1.18, "r²SCAN": 1.14, "RPBE": 1.12}, "agreement": "All find attraction. They span 0.06 eV, or 5% of their mean size.", "by_place": {"about": "PBEsol's binding at each unlike place that it relaxed, on the relaxations' mesh, plus the finer meshes' change of the best place's binding. So the other rows can be 0.1 eV off.", "columns": ["x from the core's middle (Å)", "y", "the clean site's volume (% over the crystal's)", "nearest atoms", "binding (eV)"], "rows": [[-3.3, 1.4, 8.2, "12 Ir at 2.65–3.12 Å", 1.18], [4.2, 1.4, 5.4, "12 Ir at 2.67–3.25 Å", 1.13], [-3.5, -0.8, -2.1, "11 Ir at 2.60–2.92 Å", 0.22], [0.2, -12.1, -0.2, "12 Ir at 2.72–2.78 Å", 0.04, "between the dislocations"], [-2.8, -3.2, -3.2, "12 Ir at 2.63–2.83 Å", -0.19]]}, "structures_in_PBEsol": {"about": "Of the main states. Atoms are given in Å from the guest, with z along the line, and at the core y normal to {111}. The crystal's nearest neighbours are 2.71 Å apart. A Löwdin charge depends on its basis, and suits only a comparison of the two places.", "clean_core": {"atoms_unlike_the_crystal's_by_common_neighbour_analysis_in_2.71_ang_of_line": {"hcp": 7, "other": 3}}, "at_the_core": {"ang_from_the_core's_middle": 3.5, "side": "away from the extra half-plane (stretched)", "clean_site's_Voronoi_volume_percent_over_the_crystal's": 8.2, "nearest_atoms": "12 Ir at 2.65–3.12 Å", "ang_off_its_site": 0.08, "host_atoms_that_moved_over_0.3_bonds": 0, "Lowdin_charge_e": 0.11, "moment_added_to_the_cell_muB": 0.0, "atoms": ["Sb 0.00 0.00 0.00", "Ir -0.20 -2.34 1.22", "Ir -0.99 2.15 -1.27", "Ir 1.64 2.13 0.14", "Ir -0.07 -0.06 -2.72", "Ir -0.14 -0.03 2.74", "Ir -1.01 2.18 1.47", "Ir -0.20 -2.40 -1.51", "Ir 2.59 -0.06 -1.36", "Ir 2.62 -0.06 1.39", "Ir 2.04 -2.34 -0.15", "Ir -2.80 0.02 1.35", "Ir -2.80 0.01 -1.38", "Ir -2.42 -2.26 -0.10", "Ir 1.55 2.09 -2.58", "Ir 1.54 2.08 2.83", "Ir 2.02 -2.32 2.56"]}, "in_the_perfect_crystal": {"nearest_atoms": "12 Ir at 2.72–2.76 Å", "ang_off_its_site": 0.0, "host_atoms_that_moved_over_0.3_bonds": 0, "Lowdin_charge_e": 0.18, "moment_added_to_the_cell_muB": 0.0, "atoms": ["Sb 0.00 0.00 0.00", "Ir 0.00 0.00 -2.72", "Ir 0.00 0.00 2.72", "Ir 1.59 2.25 0.00", "Ir -1.59 -2.25 0.00", "Ir -0.80 2.25 1.37", "Ir 0.80 -2.25 -1.37", "Ir 2.39 0.00 1.37", "Ir -2.39 0.00 -1.37", "Ir -0.80 2.25 -1.37", "Ir 0.80 -2.25 1.37", "Ir -2.39 0.00 1.37", "Ir 2.39 0.00 -1.37", "Ir 1.56 2.21 2.71", "Ir -1.56 -2.21 -2.71", "Ir -1.56 -2.21 2.71", "Ir 1.56 2.21 -2.71", "Ir -3.13 2.21 0.00", "Ir 3.13 -2.21 0.00"]}}, "run_times": ["PBEsol relaxation of the host alone in the dipole's cell, with a search for lower electronic states, in our DFT code (630 atoms): 256 s on one H200.", "a search of a defect's sites and shapes, with the learned potential PET-MAD, 2 runs (243 to 630 atoms): 161 to 273 s each on 16 vCPUs (AMD EPYC).", "PBEsol relaxation of the defect in the dipole's cell, with a search for lower electronic states, in our DFT code, 4 runs (630 atoms): 198 to 226 s each on one H100.", "PBEsol relaxation of the defect in the dipole's cell, with a search for lower electronic states, in our DFT code (630 atoms): 205 s on one H200.", "PBEsol single point of the host alone in the dipole's cell, on a finer mesh, in our DFT code, 2 runs (630 atoms): 245 to 369 s each on one H200.", "PBEsol single point of the defect in the dipole's cell, on a finer mesh, in our DFT code, 3 runs (630 atoms): 492 to 978 s each on one H100.", "PBEsol single point of the defect in the dipole's cell, on a finer mesh, in our DFT code, which lacked memory, which ended unfinished: 537 s on 32 vCPUs (AMD EPYC).", "r²SCAN single point of the defect in the dipole's cell, with a search for lower electronic states, in our DFT code (630 atoms): 305 s on one H100.", "r²SCAN single point of the host alone in the dipole's cell, with a search for lower electronic states, in our DFT code (630 atoms): 294 s on one H200.", "RPBE single point of the defect in the dipole's cell, with a search for lower electronic states, in our DFT code (630 atoms): 175 s on one H100.", "RPBE single point of the host alone in the dipole's cell, with a search for lower electronic states, in our DFT code (630 atoms): 198 s on one H200.", "PBEsol relaxation of the host alone in the perfect supercell, with a search for lower electronic states, in our DFT code (243 atoms): 751 s on 16 vCPUs (AMD EPYC).", "PBEsol relaxation of the defect in the perfect supercell, with a search for lower electronic states, in our DFT code (243 atoms): 1,095 s on 16 vCPUs (AMD EPYC).", "PBEsol single point of the host alone in the perfect supercell, on a finer mesh, in our DFT code (243 atoms): 41 s on one H200.", "PBEsol single point of the defect in the perfect supercell, on a finer mesh, in our DFT code (243 atoms): 55 s on one H100.", "r²SCAN single point of the defect in the perfect supercell, with a search for lower electronic states, in our DFT code (243 atoms): 2,102 s on 16 vCPUs (AMD EPYC).", "r²SCAN single point of the host alone in the perfect supercell, with a search for lower electronic states, in our DFT code (243 atoms): 1,219 s on 16 vCPUs (AMD EPYC).", "RPBE single point of the defect in the perfect supercell, with a search for lower electronic states, in our DFT code (243 atoms): 1,280 s on 16 vCPUs (AMD EPYC).", "RPBE single point of the host alone in the perfect supercell, with a search for lower electronic states, in our DFT code (243 atoms): 890 s on 16 vCPUs (AMD EPYC)."]}